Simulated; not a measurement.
{"material": "Pm-3n Nb₃Sn(110) on P6₃mc AlN(11-20)", "family": "metals on semiconductors and insulators", "design": {"substrate": "AlN", "film": "Nb3Sn", "fit": 1}, "method": "One abrupt interface between two stoichiometric slabs in vacuum, at 0 K, with the film strained to the substrate. Indices are on the axes of each space group's standard setting. Each crystal was relaxed beforehand in r²SCAN+rVV10 in VASP. The learned potential PET-MAD ranked its faces and endings, and with D3 chose the arrangement, and but for magnetic metals and some other magnets set the film's thinning and inner displacements and each slab's far face, which DFT holds as they are. r²SCAN+rVV10 in our DFT code (PAW, 480 eV, dipole correction) relaxed up to 6 Å on each side of the interface, and the same atoms of each slab alone, for up to three pairs of endings. The values are those of the pair with the highest work of separation less the cost of its two cuts, which is the potential's less what the bare slabs gain in DFT. Band edges are those of the unstrained bulk crystals in HSE06, plus any spin–orbit shift from r²SCAN in VASP, lined up by the atoms' potentials in each slab's middle, and followed to the interface along any field there.", "check_against_measurements": {"summary": "The barriers were compared with published measurements on 249 pairs, whatever face was measured and with a pair's two barriers related by its measured gap, and were 0.45 eV off for electrons and 0.53 for holes (root mean square), with the largest misses on wide gaps. Their differences between two substrates under one metal beat predicting none, though for electrons only narrowly without the gaps of over 5 eV, but those between two metals on one substrate didn't: they were 0.44 eV off against 0.38, though 70% of those measured at 0.2 eV or more had the right sign. The works were compared with those of 62 pairs, mostly from liquid drops on ceramics or glass and then raised by 28% (the median by which the solid metals' calculated surface energies exceed their liquids' measured surface tensions), and were 0.76 J/m² too high on average, most of all on nitrides, SiC and diamond, and their differences were worse than predicting none (1.04 against 0.54 J/m²). The dipole is unchecked. Where two metals' barriers were calculated to differ by 0.65 eV or more, the measured difference was typically a third of that, so a ranking of metals is the calculation's, and may not hold in real contacts. The 25 electron barriers that were calculated at 0.6 eV or less, with 1.5 eV or more for holes, were 0.5 eV too low on average. About a fifth of the library was added after this comparison: most of its magnets, ordered alloys and semimetals, every crystal of over 24 atoms, and those with Pr, Nd or a noble gas. Eleven electron barriers with those metals, seven of them Cr's, were then 0.77 eV off, or 0.43 without Cr on BN, which was 2.2 eV too low. Three more were stopped unfinished.", "properties": {"electron barrier": {"bar": "missed, with an error in a change of substrate of 0.63 eV, against a bar of 0.40 and 1.31 for predicting no change", "least_change_taken_as_resolved": "0.65 eV"}, "hole barrier": {"bar": "missed, with an error in a change of substrate of 0.80 eV, against a bar of 0.40 and 1.71 for predicting no change", "least_change_taken_as_resolved": "0.8 eV"}}, "failed": {"a barrier's change between two metals on one substrate": "an error of 0.44 eV, against a bar of 0.40 and 0.38 for predicting no change", "work of separation": "an error in a change of 1.04 J/m², against a bar of 0.45 and 0.54 for predicting no change"}}, "known_limit": "Against measurements of liquid metals on crystals with a gap, this method's works of separation did worse than predicting no change. They are those of ideal, clean faces, and can be many times the measured ones, above all on diamond, SiC and nitrides.", "warnings": ["Nothing tests how far the two crystals would react in time, or whether this interface could be grown. Other faces, endings or oxygen contents can give very different values."], "substrate": {"formula": "AlN", "space_group": "P6_3mc", "lattice_lengths_A": [3.102, 3.102, 4.972], "face": "(11-20)", "cells_in_the_ending": 1, "outer_planes_before_relaxing": "Al₂N₂, Al₂N₂ at 1.6 Å", "on_the_relaxed_bare_face": "each element's outermost atom lies at a depth of 0.0 Å for N and 0.2 Å for Al", "hse06_gap_eV": 5.64, "r2scan_rvv10_gap_without_spin_orbit_coupling_eV": 4.88, "spin_orbit_coupling_included": false, "bare_ionisation_energy_eV": 6.84, "bare_electron_affinity_eV": 1.2}, "film": {"formula": "Nb3Sn", "space_group": "Pm-3n", "lattice_lengths_A": [5.291, 5.291, 5.291], "face": "(110)", "cells_in_the_ending": 1, "outer_planes_before_relaxing": "Nb₂, Nb₂ at 0.9 Å, Nb₂ at 1.9 Å, Sn₂ at 2.8 Å", "on_the_relaxed_bare_face": "each element's outermost atom lies at a depth of 0.0 Å for Nb and 2.7 Å for Sn", "note": "The lattice lengths are the unstrained crystal's, and the bare levels the strained film's.", "bare_work_function_eV": 3.71}, "fit": "2 cells of Nb₃Sn(110) on 3 of AlN(11-20), with [001] along [1-100], in 80.1 Å² and 208 atoms; the film is strained by +1.5% and −0.3% in the plane and −0.4% along its normal", "values": {"electron_barrier_eV": 2.59, "hole_barrier_eV": 3.05, "work_of_separation_J_per_m2": 3.28, "shortest_distance_across_A": 2.0, "interface_dipole_eV": -0.08}, "standard_errors": {}, "definitions": {"electron_barrier_eV": "The substrate's conduction edge less the Fermi level.", "hole_barrier_eV": "The Fermi level less the substrate's valence edge.", "work_of_separation_J_per_m2": "The energy to part the interface into two relaxed slabs, with the film still strained.", "shortest_distance_across_A": "The shortest distance between an atom of the substrate and one of the film.", "interface_dipole_eV": "How far joining raises the film's levels against the substrate's, from where a common vacuum level puts them."}, "search": ["the learned potential PET-MAD, with D3's dispersion, relaxed 32 placings of 3 pairs of endings, and has a work of separation of 3.33 J/m² for this one", "AlN ends, before relaxing and in one cell of its face, in Al₂N₂, Al₂N₂ at 1.6 Å", "Nb₃Sn ends, before relaxing and in one cell of its face, in Nb₂, Nb₂ at 0.9 Å, Nb₂ at 1.9 Å, Sn₂ at 2.8 Å"], "other_endings": ["in the same DFT with Nb₃Sn ending in Sn, Nb₂ at 0.9 Å, Nb₂ at 1.9 Å, Nb₂ at 2.8 Å (the cut goes through a plane of Sn₂, and leaves it partly filled, with Sn), which ranks 1.15 J/m² behind: electron barrier 2.63 eV, hole barrier 3.01 eV, dipole +0.69 eV and work of separation 2.16 J/m², with a bare work function of 4.52 eV for Nb₃Sn and Nb–N nearest across (its joined cell's furthest atom, of Nb, moved 1.53 Å; less sure, for a rearranged joined cell)"], "bonding": "shortest distance across 2.00 Å (Nb–N, the film's atom first); contacts within 1.17 times their covalent radii and 0.7 Å of both atoms' shortest: Nb–N 7.5 per nm² at 2.00–2.11 Å, Nb–Al 5.0 per nm² at 2.80–3.33 Å", "structure": {"cell_A": [[0.0, 5.372, 0.0], [-14.915, 0.0, 0.0], [0.0, 0.0, 46.08]], "symbols": "Al Al N N Al Al N N Al Al N N Al Al N N Al Al N N Al Al N N Al Al N N Al Al N N Al Al N N Al Al N N Al Al N N Al Al N N Al Al N N Al Al N N Al Al N N Al Al N N Al Al N N Al Al N N Al Al N N Al Al N N Al Al N N Al Al N N Al Al N N Al Al N N Al Al N N Al Al N N Al Al N N Al Al N N Al Al N N Al Al N N Al Al N N Al Al N N Al Al N N Al Al N N Al Al N N Al Al N N Sn Sn Nb Nb Nb Nb Nb Nb Sn Sn Nb Nb Nb Nb Nb Nb Sn Sn Nb Nb Nb Nb Nb Nb Sn Sn Nb Nb Nb Nb Nb Nb Sn Sn Nb Nb Nb Nb Nb Nb Sn Sn Nb Nb Nb Nb Nb Nb Sn Sn Nb Nb Nb Nb Nb Nb Sn Sn Nb Nb Nb Nb Nb Nb", "substrate_atoms": 144, "positions_from_the_learned_potential_A": [[-5.07, 0.73, 6.96], [-7.56, 4.64, 6.95], [-6.84, 0.9, 6.78], [-9.32, 4.48, 6.79], [-4.97, 3.57, 8.27], [-7.46, 1.8, 8.27], [-6.87, 3.58, 8.3], [-9.35, 1.79, 8.31], [-4.98, 0.89, 9.88], [-7.47, 4.48, 9.88], [-6.88, 0.91, 9.86], [-9.37, 4.47, 9.86], [-4.98, 3.58, 11.41], [-7.47, 1.79, 11.42], [-6.88, 3.58, 11.41], [-9.36, 1.79, 11.41], [-4.98, 0.9, 12.96], [-7.47, 4.48, 12.96], [-6.88, 0.9, 12.96], [-9.36, 4.48, 12.96], [-4.98, 3.58, 14.51], [-7.47, 1.79, 14.51], [-6.88, 3.58, 14.51], [-9.36, 1.79, 14.51], [-4.98, 0.9, 16.06], [-7.47, 4.48, 16.06], [-6.88, 0.9, 16.06], [-9.36, 4.48, 16.06], [-4.98, 3.58, 17.61], [-7.47, 1.79, 17.61], [-6.88, 3.58, 17.61], [-9.36, 1.79, 17.61], [-4.99, 0.91, 19.15], [-7.46, 4.48, 19.16], [-6.88, 0.9, 19.18], [-9.36, 4.47, 19.17], [-4.99, 3.62, 20.71], [-7.47, 1.81, 20.71], [-6.88, 3.61, 20.74], [-9.37, 1.76, 20.69], [-4.98, 0.99, 22.21], [-7.47, 4.52, 22.29], [-6.86, 0.93, 22.28], [-9.35, 4.43, 22.28], [-4.99, 3.83, 23.86], [-7.4, 1.81, 23.85], [-6.9, 3.66, 23.88], [-9.31, 1.73, 23.68], [-0.1, 0.73, 6.96], [-2.59, 4.64, 6.95], [-1.86, 0.9, 6.78], [-4.35, 4.48, 6.79], [-14.91, 3.57, 8.27], [-2.48, 1.8, 8.27], [-1.89, 3.58, 8.3], [-4.38, 1.79, 8.31], [-0.01, 0.89, 9.88], [-2.49, 4.48, 9.88], [-1.91, 0.91, 9.86], [-4.39, 4.47, 9.86], [-0.01, 3.58, 11.41], [-2.49, 1.79, 11.42], [-1.9, 3.58, 11.41], [-4.39, 1.79, 11.41], [-0.01, 0.9, 12.96], [-2.49, 4.48, 12.96], [-1.91, 0.9, 12.96], [-4.39, 4.48, 12.96], [-0.01, 3.58, 14.51], [-2.49, 1.79, 14.51], [-1.91, 3.58, 14.51], [-4.39, 1.79, 14.51], [-0.01, 0.9, 16.06], [-2.49, 4.48, 16.06], [-1.91, 0.9, 16.06], [-4.39, 4.48, 16.06], [-0.01, 3.58, 17.61], [-2.49, 1.79, 17.61], [-1.91, 3.58, 17.61], [-4.39, 1.79, 17.61], [-0.01, 0.89, 19.16], [-2.5, 4.49, 19.14], [-1.9, 0.91, 19.17], [-4.4, 4.5, 19.17], [-0.02, 3.56, 20.71], [-2.49, 1.83, 20.69], [-1.91, 3.61, 20.69], [-4.38, 1.84, 20.68], [-0.01, 0.86, 22.29], [-2.51, 4.54, 22.19], [-1.9, 0.94, 22.28], [-4.4, 4.59, 22.26], [-14.86, 3.56, 23.85], [-2.44, 1.89, 23.82], [-1.85, 3.64, 23.68], [-4.34, 2.0, 23.66], [-10.05, 0.73, 6.96], [-12.53, 4.64, 6.95], [-11.81, 0.9, 6.78], [-14.29, 4.48, 6.79], [-9.94, 3.57, 8.27], [-12.43, 1.8, 8.27], [-11.84, 3.58, 8.3], [-14.32, 1.79, 8.31], [-9.95, 0.89, 9.88], [-12.44, 4.48, 9.88], [-11.85, 0.91, 9.86], [-14.34, 4.47, 9.86], [-9.95, 3.58, 11.41], [-12.44, 1.79, 11.42], [-11.85, 3.58, 11.41], [-14.33, 1.79, 11.41], [-9.95, 0.9, 12.96], [-12.44, 4.48, 12.96], [-11.85, 0.9, 12.96], [-14.34, 4.48, 12.96], [-9.95, 3.58, 14.51], [-12.44, 1.79, 14.51], [-11.85, 3.58, 14.51], [-14.34, 1.79, 14.51], [-9.95, 0.9, 16.06], [-12.44, 4.48, 16.06], [-11.85, 0.9, 16.06], [-14.34, 4.48, 16.06], [-9.95, 3.58, 17.61], [-12.44, 1.79, 17.61], [-11.85, 3.58, 17.61], [-14.34, 1.79, 17.61], [-9.96, 0.88, 19.14], [-12.44, 4.46, 19.15], [-11.85, 0.87, 19.16], [-14.34, 4.47, 19.18], [-9.95, 3.54, 20.69], [-12.45, 1.75, 20.7], [-11.84, 3.53, 20.68], [-14.34, 1.77, 20.74], [-9.97, 0.83, 22.19], [-12.44, 4.38, 22.21], [-11.86, 0.79, 22.26], [-14.31, 4.44, 22.28], [-9.9, 3.48, 23.82], [-12.45, 1.55, 23.85], [-11.8, 3.37, 23.65], [-14.35, 1.72, 23.87], [-12.8, 5.37, 39.29], [-9.03, 2.68, 39.3], [-6.15, 2.68, 38.39], [-8.21, 5.37, 38.39], [-10.92, 1.34, 37.45], [-10.91, 4.02, 37.45], [-8.05, 2.68, 36.55], [-6.32, 5.36, 36.55], [-9.06, 5.36, 35.59], [-12.77, 2.68, 35.59], [-9.97, 2.68, 34.72], [-11.86, 5.36, 34.72], [-7.19, 1.34, 33.76], [-7.19, 4.02, 33.76], [-11.85, 2.68, 32.82], [-9.97, 5.36, 32.82], [-12.78, 5.36, 31.9], [-9.05, 2.68, 31.89], [-6.24, 2.68, 30.97], [-8.12, 5.36, 30.97], [-10.94, 1.41, 30.05], [-10.87, 4.1, 30.06], [-8.14, 2.71, 29.09], [-6.2, 5.26, 29.06], [-9.1, 0.05, 28.23], [-12.77, 2.81, 28.29], [-9.96, 2.86, 27.1], [-11.78, 0.45, 27.01], [-7.15, 1.18, 26.58], [-7.08, 3.89, 25.96], [-12.09, 3.55, 25.62], [-9.56, 0.68, 25.38], [-5.35, 5.37, 39.29], [-1.57, 2.68, 39.3], [-13.61, 2.68, 38.39], [-0.76, 5.37, 38.39], [-3.46, 1.34, 37.45], [-3.46, 4.02, 37.45], [-0.6, 2.68, 36.55], [-13.78, 5.36, 36.55], [-1.6, 5.36, 35.59], [-5.31, 2.68, 35.59], [-2.51, 2.68, 34.72], [-4.4, 5.36, 34.72], [-14.64, 1.34, 33.76], [-14.64, 4.02, 33.76], [-4.39, 2.68, 32.82], [-2.52, 5.36, 32.82], [-5.32, 5.36, 31.9], [-1.59, 2.68, 31.89], [-13.7, 2.68, 30.97], [-0.66, 5.36, 30.97], [-3.41, 1.26, 30.06], [-3.48, 3.95, 30.05], [-0.68, 2.64, 29.09], [-13.66, 0.09, 29.07], [-1.64, 5.31, 28.23], [-5.31, 2.54, 28.29], [-2.49, 2.49, 27.1], [-4.31, 4.89, 26.99], [-14.53, 1.47, 25.96], [-14.61, 4.17, 26.58], [-4.63, 1.8, 25.61], [-2.1, 4.7, 25.37]], "relaxed_positions_A": [[-5.07, 0.73, 6.96], [-7.56, 4.64, 6.95], [-6.84, 0.9, 6.78], [-9.32, 4.48, 6.79], [-4.97, 3.57, 8.27], [-7.46, 1.8, 8.27], [-6.87, 3.58, 8.3], [-9.35, 1.79, 8.31], [-4.98, 0.89, 9.88], [-7.47, 4.48, 9.88], [-6.88, 0.91, 9.86], [-9.37, 4.47, 9.86], [-4.98, 3.58, 11.41], [-7.47, 1.79, 11.42], [-6.88, 3.58, 11.41], [-9.36, 1.79, 11.41], [-4.98, 0.9, 12.96], [-7.47, 4.48, 12.96], [-6.88, 0.9, 12.96], [-9.36, 4.48, 12.96], [-4.98, 3.58, 14.51], [-7.47, 1.79, 14.51], [-6.88, 3.58, 14.51], [-9.36, 1.79, 14.51], [-4.98, 0.9, 16.06], [-7.47, 4.48, 16.06], [-6.88, 0.9, 16.06], [-9.36, 4.48, 16.06], [-4.98, 3.58, 17.61], [-7.47, 1.79, 17.61], [-6.88, 3.58, 17.61], [-9.36, 1.79, 17.61], [-4.98, 0.92, 19.16], [-7.46, 4.48, 19.17], [-6.88, 0.91, 19.17], [-9.36, 4.46, 19.18], [-4.99, 3.63, 20.73], [-7.47, 1.81, 20.73], [-6.88, 3.61, 20.74], [-9.36, 1.76, 20.7], [-4.98, 0.99, 22.24], [-7.46, 4.52, 22.31], [-6.86, 0.93, 22.28], [-9.35, 4.43, 22.29], [-4.96, 3.83, 23.87], [-7.38, 1.8, 23.87], [-6.87, 3.65, 23.86], [-9.31, 1.73, 23.69], [-0.1, 0.73, 6.96], [-2.59, 4.64, 6.95], [-1.86, 0.9, 6.78], [-4.35, 4.48, 6.79], [-14.91, 3.57, 8.27], [-2.48, 1.8, 8.27], [-1.89, 3.58, 8.3], [-4.38, 1.79, 8.31], [-0.01, 0.89, 9.88], [-2.49, 4.48, 9.88], [-1.91, 0.91, 9.86], [-4.39, 4.47, 9.86], [-0.01, 3.58, 11.41], [-2.49, 1.79, 11.42], [-1.9, 3.58, 11.41], [-4.39, 1.79, 11.41], [-0.01, 0.9, 12.96], [-2.49, 4.48, 12.96], [-1.91, 0.9, 12.96], [-4.39, 4.48, 12.96], [-0.01, 3.58, 14.51], [-2.49, 1.79, 14.51], [-1.91, 3.58, 14.51], [-4.39, 1.79, 14.51], [-0.01, 0.9, 16.06], [-2.49, 4.48, 16.06], [-1.91, 0.9, 16.06], [-4.39, 4.48, 16.06], [-0.01, 3.58, 17.61], [-2.49, 1.79, 17.61], [-1.91, 3.58, 17.61], [-4.39, 1.79, 17.61], [-0.01, 0.89, 19.17], [-2.5, 4.49, 19.15], [-1.9, 0.91, 19.18], [-4.4, 4.5, 19.16], [-0.01, 3.56, 20.73], [-2.49, 1.83, 20.72], [-1.91, 3.62, 20.7], [-4.38, 1.85, 20.69], [-0.0, 0.86, 22.3], [-2.5, 4.55, 22.22], [-1.89, 0.94, 22.29], [-4.39, 4.59, 22.26], [-14.84, 3.57, 23.87], [-2.44, 1.88, 23.87], [-1.85, 3.64, 23.69], [-4.35, 2.0, 23.67], [-10.05, 0.73, 6.96], [-12.53, 4.64, 6.95], [-11.81, 0.9, 6.78], [-14.29, 4.48, 6.79], [-9.94, 3.57, 8.27], [-12.43, 1.8, 8.27], [-11.84, 3.58, 8.3], [-14.32, 1.79, 8.31], [-9.95, 0.89, 9.88], [-12.44, 4.48, 9.88], [-11.85, 0.91, 9.86], [-14.34, 4.47, 9.86], [-9.95, 3.58, 11.41], [-12.44, 1.79, 11.42], [-11.85, 3.58, 11.41], [-14.33, 1.79, 11.41], [-9.95, 0.9, 12.96], [-12.44, 4.48, 12.96], [-11.85, 0.9, 12.96], [-14.34, 4.48, 12.96], [-9.95, 3.58, 14.51], [-12.44, 1.79, 14.51], [-11.85, 3.58, 14.51], [-14.34, 1.79, 14.51], [-9.95, 0.9, 16.06], [-12.44, 4.48, 16.06], [-11.85, 0.9, 16.06], [-14.34, 4.48, 16.06], [-9.95, 3.58, 17.61], [-12.44, 1.79, 17.61], [-11.85, 3.58, 17.61], [-14.34, 1.79, 17.61], [-9.96, 0.88, 19.15], [-12.44, 4.46, 19.16], [-11.85, 0.87, 19.16], [-14.34, 4.46, 19.17], [-9.95, 3.54, 20.72], [-12.44, 1.75, 20.73], [-11.84, 3.53, 20.69], [-14.34, 1.77, 20.74], [-9.96, 0.83, 22.22], [-12.44, 4.38, 22.24], [-11.85, 0.78, 22.26], [-14.31, 4.44, 22.28], [-9.9, 3.49, 23.87], [-12.42, 1.54, 23.87], [-11.8, 3.37, 23.67], [-14.33, 1.72, 23.86], [-12.82, 5.37, 39.3], [-9.05, 2.69, 39.31], [-6.17, 2.69, 38.4], [-8.23, 5.38, 38.4], [-10.94, 1.35, 37.46], [-10.93, 4.03, 37.46], [-8.07, 2.69, 36.57], [-6.34, 5.37, 36.56], [-9.08, 5.37, 35.6], [-12.79, 2.69, 35.6], [-9.99, 2.69, 34.73], [-11.88, 5.37, 34.73], [-7.21, 1.34, 33.77], [-7.21, 4.03, 33.77], [-11.87, 2.68, 32.83], [-9.99, 5.37, 32.83], [-12.8, 5.37, 31.91], [-9.07, 2.68, 31.9], [-6.26, 2.68, 30.98], [-8.14, 5.37, 30.98], [-10.96, 1.4, 30.07], [-10.89, 4.09, 30.09], [-8.14, 2.75, 29.08], [-6.21, 5.27, 29.03], [-9.12, 0.06, 28.26], [-12.78, 2.81, 28.31], [-10.01, 2.85, 27.14], [-11.74, 0.49, 27.0], [-7.18, 1.2, 26.6], [-7.06, 3.92, 25.94], [-12.16, 3.61, 25.63], [-9.54, 0.66, 25.38], [-5.37, 5.37, 39.3], [-1.59, 2.69, 39.31], [-13.63, 2.69, 38.4], [-0.78, 5.38, 38.4], [-3.48, 1.35, 37.46], [-3.48, 4.03, 37.46], [-0.62, 2.69, 36.57], [-13.8, 5.37, 36.56], [-1.62, 5.37, 35.6], [-5.33, 2.69, 35.6], [-2.53, 2.69, 34.73], [-4.43, 5.37, 34.73], [-14.66, 1.34, 33.77], [-14.66, 4.03, 33.77], [-4.41, 2.68, 32.83], [-2.54, 5.37, 32.83], [-5.34, 5.37, 31.91], [-1.61, 2.68, 31.9], [-13.72, 2.68, 30.98], [-0.68, 5.37, 30.98], [-3.43, 1.28, 30.09], [-3.5, 3.97, 30.07], [-0.69, 2.62, 29.08], [-13.67, 0.1, 29.03], [-1.66, 5.31, 28.26], [-5.32, 2.56, 28.31], [-2.55, 2.52, 27.14], [-4.29, 4.88, 27.0], [-14.52, 1.45, 25.94], [-14.64, 4.17, 26.6], [-4.7, 1.76, 25.63], [-2.09, 4.71, 25.38]], "largest_force_eV_per_A": 0.054}, "run_times": ["structure search with the learned potential PET-MAD and D3 (208 atoms): 455 s on 16 vCPUs (AMD EPYC).", "r²SCAN+rVV10 potentials and edges of a bulk crystal in our DFT code (4 atoms): 4 s on 16 vCPUs (AMD EPYC).", "HSE06 band edges of a bulk crystal in our DFT code (4 atoms): 8 s on 16 vCPUs (Intel Xeon).", "r²SCAN+rVV10 relaxation of a slab in our DFT code, 6 runs (64 to 208 atoms): 145 to 3,904 s each on 16 vCPUs (Intel Xeon).", "r²SCAN+rVV10 single point of a slab in our DFT code, 5 runs (64 to 208 atoms): 55 to 487 s each on 16 vCPUs (Intel Xeon)."]}